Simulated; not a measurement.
{"formula": "SrAg2P4O12", "space_group": "P4/nbm", "property": "lattice thermal conductivity", "of": {"temperature_K": 300}, "method": {"name": "the phonons' Boltzmann equation with three-phonon, four-phonon and isotope scattering, and wave-like tunnelling between branches, on forces from r²SCAN", "program": "The DFT code, phono3py 4.13 and FourPhonon 1.3, with our own scripts for the force constants", "known_error": "In our test of r²SCAN near 300 K on 44 crystals that are bonded in three dimensions, it lay typically 13% above single crystals' measured values and 50% above polycrystals', and one in ten was off by a factor of 2."}, "notes": ["The crystal is taken as perfectly ordered, and any mixing of its elements on one kind of site, as in a solid solution, would usually lower the conductivity, and greatly if their masses differ widely.", "The conductivity is a mean over directions, for the perfect lattice as it is at 0 K, whether or not that survives to this temperature.", "The force constants were fitted to the forces in 38 randomly displaced supercells, with Born charges found by perturbation theory with r²SCAN.", "The strongest bonds set the cubic forces' share, which says little of a loosely held atom.", "The carriers' medians are weighted by the heat that each mode carries, and that of the free path needn't be the product of the other two. These medians follow whichever modes still carry the heat, so more scattering can raise them.", "Branches are counted from the lowest at each wavevector.", "The phonons' mesh has 175 wavevectors, and a listed mode's share of the heat is that of all its equivalent wavevectors together. The modes nearest Γ also stand for the longer waves that the mesh misses, so their shares, and those of the lowest frequencies, depend on the mesh.", "Tunnelling between branches is in the conductivity, and is left out of the shares of the heat and of the medians.", "An element's sites are numbered in the order in which the structure lists them.", "Wavevectors q are in the reciprocal axes of the conventional cell.", "The remaining notes are on the crystal's structure and ground state.", "r²SCAN puts Cu's and Ag's filled d levels too high, so such a compound's gap is typically 0.8 to 1.5 eV too narrow, and can close."], "caution": "Some of these results are doubtful; see the notes after them.", "values": {"conductivity_W_per_m_K": 1.6, "conductivity_by_axis_W_per_m_K": {"a": 1.6, "b": 1.6, "c": 1.6}, "isotopically_pure_conductivity_W_per_m_K": 1.6, "conductivity_in_100_nm_grains_W_per_m_K": 1.4, "conductivity_by_axis_within_one_100_nm_grain_W_per_m_K": {"a": 1.3, "b": 1.3, "c": 1.4}, "frequency_below_which_heat_is_carried_in_100_nm_grains_cm-1": {"50%": 85, "90%": 495}, "percent_of_heat_by_the_lowest_three_branches_in_100_nm_grains": 26, "lattice_thermal_diffusivity_mm2_per_s": 0.74, "isochoric_heat_capacity_MJ_per_m3_K": 2.1, "heat_carriers": {"median_free_path_nm": 4.6, "median_speed_km_per_s": 1.9, "median_lifetime_ps": 2.8, "percent_of_heat_capacity_that_carries_half_the_heat": 2.4}, "frequency_below_which_heat_is_carried_cm-1": {"50%": 70, "90%": 489}, "percent_of_heat_by_frequency_cm-1": {"0 to 100": 63, "100 to 200": 17, "200 to 300": 2, "300 to 400": 3, "400 to 500": 9, "500 to 600": 4, "over 600": 3}, "percent_of_heat_by_branch": {"1": 12, "2": 18, "3": 2, "4": 8, "5": 1, "6": 1, "7 to 114": 58}, "modes_that_carry_the_most_heat": [{"branch": 2, "at": "q = (1/5, 0, 0)", "equivalent_wavevectors": 4, "frequency_cm-1": 21, "speed_km_per_s": 3.0, "lifetime_ps": 34, "percent_of_heat": 7.5}, {"branch": 4, "at": "q = (1/5, 0, 0)", "equivalent_wavevectors": 4, "frequency_cm-1": 34, "speed_km_per_s": 4.5, "lifetime_ps": 14, "percent_of_heat": 6.9}, {"branch": 1, "at": "q = (1/5, 0, 1/7)", "equivalent_wavevectors": 8, "frequency_cm-1": 28, "speed_km_per_s": 2.1, "lifetime_ps": 16, "percent_of_heat": 3.8}, {"branch": 2, "at": "q = (1/5, 1/5, 1/7)", "equivalent_wavevectors": 8, "frequency_cm-1": 34, "speed_km_per_s": 2.0, "lifetime_ps": 19, "percent_of_heat": 3.5}, {"branch": 2, "at": "q = (1/5, 0, 1/7)", "equivalent_wavevectors": 8, "frequency_cm-1": 32, "speed_km_per_s": 2.5, "lifetime_ps": 8.3, "percent_of_heat": 2.9}, {"branch": 1, "at": "q = (1/5, 0, 0)", "equivalent_wavevectors": 4, "frequency_cm-1": 17, "speed_km_per_s": 2.5, "lifetime_ps": 15, "percent_of_heat": 2.1}, {"branch": 9, "at": "q = (1/5, 1/5, 1/7)", "equivalent_wavevectors": 8, "frequency_cm-1": 70, "speed_km_per_s": 3.5, "lifetime_ps": 3.4, "percent_of_heat": 1.9}, {"branch": 8, "at": "q = (1/5, 0, 1/7)", "equivalent_wavevectors": 8, "frequency_cm-1": 61, "speed_km_per_s": 2.6, "lifetime_ps": 4.7, "percent_of_heat": 1.8}], "heat_capacity_weighted_anharmonic_linewidth_percent_of_frequency": 3.2, "cubic_forces_at_classical_thermal_displacements_percent_of_harmonic": 13, "four_phonon_percent_of_heat_carrying_phonons_scattering": 12, "tunnelling_percent_of_conductivity": 21}, "structure": {"origin_choice": 2, "cell": {"a": 9.918, "c": 5.122}, "sites": [["Ag", "4e", 0, 0, 0], ["Sr", "2a", 0.25, 0.25, 0], ["P", "8l", 0.5374, 0.25, 0.5], ["O", "8m", 0.1397, 0.8603, 0.3799], ["O", "16n", 0.0378, 0.1929, 0.2744]], "relaxed_in": "r²SCAN", "starting_structure": "a guess, made by putting other elements into another crystal's structure, and relaxing or resizing it with learned potentials"}, "ground_state": {"method": "r²SCAN", "program": "dft", "energy_above_hull_meV_per_atom": 0, "magnetic_order": "none"}, "notes_on_the_results": {"notes": ["The conductivity would be 14% higher without four-phonon scattering, and unchanged in the relaxation-time approximation.", "Our own correction for the longest sound waves, which phono3py's mesh samples poorly, gives 10% of the conductivity.", "The grains' walls are taken to scatter every phonon. The conductivity in grains includes 0.33 W/(m K) of tunnelling, which was calculated again with the walls' scattering added to the modes' widths. The values by axis within one grain include tunnelling.", "Tunnelling isn't calculated again for the mean values without four-phonon scattering and with one isotope of each element, but is held at 0.33 W/(m K).", "By the fitted force constants, the lowest optical mode at Γ is 22 cm⁻¹, with 67% of its kinetic energy on O (58% on O2) and 23% on P; and the lowest mode of the waves that double the cell, at X, is 37 cm⁻¹, with 51% of its kinetic energy on Ag, 26% on O (19% on O2), 13% on P and 10% on Sr. Under 40 cm⁻¹ the fit can be off by tens of cm⁻¹, and can hide a weak instability. A mode can be low because its atoms are heavy, so these shares needn't show which atom is held most loosely. But a separate calculation by frozen waves gave 7 cm⁻¹ for the lowest optical mode at Γ. So at least one of the two calculations is off there, and the conductivity may be too.", "In its harmonic spectrum, by frozen waves, a mode at Γ or on the zone's boundary is too soft, beside the calculation's noise, to be sure of its frequency or that it's real."]}, "run_times": {"this_property": ["Drawing of randomly displaced supercells: 3 s on 4 vCPUs (AMD EPYC).", "r²SCAN single point, 42 runs: from 13 s (114 atoms, 3 k-points) to 47 s (190 atoms, 4 k-points) on 16 vCPUs, summing to 18 min.", "r²SCAN DFPT permittivity and Born charges with their ground state (38 atoms, 24 k-points, further k-points of its own for the field's response): 27 s on 16 vCPUs (AMD EPYC).", "phono3py and FourPhonon, phonon Boltzmann transport with three-phonon scattering and randomly sampled four-phonon processes, after a fit of force constants to given forces (38 atoms, 175 three-phonon q-points): 5.0 min on 16 vCPUs (AMD EPYC).", "Together these used 6.2 vCPU-hours."]}}